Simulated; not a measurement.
{"formula": "La3Te4O10Cl5", "space_group": "P-1", "property": "orbital make-up of the electronic states", "method": {"name": "r²SCAN, with Löwdin's projections of the states", "program": "our DFT code", "known_error": "In our tests on 61 crystals, our DFT code and VASP agreed within 0.05 eV on a centre and 1 point on a share nine times in ten, but another choice of orbitals often changes a share by 10 to 60% of itself, and typically moves a centre by 0.1 eV, or by 0.3 for an early metal's d and 0.7 for a metal's p."}, "notes": ["Our DFT code projects the states on free atoms' orbitals, made orthogonal by Löwdin's method, and our own script averages over energy, so counts and shares are approximate.", "A shell's centre is the mean energy of the middle 80% of its filled states, over all its element's atoms, and its marks are the means around their 10% and 90% points. Its count includes its share of the bonds, so a formally empty shell has one too.", "What a shell has below the lowest energy that is counted, as in the 2s bands of N, O and F, is left out, so its count can be short.", "Energies are from the valence-band top, and states are counted down to −12 eV, or −17 for Te 5s. A shell may have gaps between its marks, so its centre is a mean and needn't be a level. Weight in a distant band can pull a mark far out, and the centre too.", "The shares of the highest filled and the lowest empty state are means over any states that are degenerate with them. Those within 0.3 eV can differ, since a flatter band nearby can outweigh that state.", "The rest of the states lies in shells that aren't named, such as most elements' outer s, or in no orbital, as between the atoms. Most metals' empty p shells aren't projected on, so their neighbours' counts and shares take in part of that weight.", "The d shell of La is wide enough to take in part of the neighbours' states, so its weight in the filled states can be too high.", "The f shell of La is empty in the free atom, so its count is mixed in from other states, and its weight in the filled states depends much on the projection.", "These states are calculated without spin–orbit coupling, which would split Te 5p.", "The remaining notes are on the crystal's structure and ground state.", "The gap in r²SCAN is typically 20 to 30% too narrow, by our tests."], "values": {"filled_shells": {"La 5d": {"electrons_per_atom": 1.1, "centre_eV": -2.65, "lower_mark_eV": -4.7, "upper_mark_eV": -1.1}, "La 4f": {"electrons_per_atom": 0.2, "centre_eV": -1.72, "lower_mark_eV": -4.0, "upper_mark_eV": -0.6}, "Te 5s": {"electrons_per_atom": 1.4, "centre_eV": -8.19, "lower_mark_eV": -11.2, "upper_mark_eV": -1.0}, "Te 5p": {"electrons_per_atom": 1.9, "centre_eV": -4.02, "lower_mark_eV": -6.2, "upper_mark_eV": -1.2}, "Cl 3p": {"electrons_per_atom": 5.5, "centre_eV": -1.47, "lower_mark_eV": -2.9, "upper_mark_eV": -0.4}, "O 2p": {"electrons_per_atom": 4.9, "centre_eV": -2.45, "lower_mark_eV": -5.7, "upper_mark_eV": -0.7}}, "shares_within_0.3_eV_of_the_valence_band_top_percent": {"Cl 3p": 54, "O 2p": 30, "Te 5s": 8, "Te 5p": 5, "La 5d": 1, "the rest": 2}, "shares_within_0.3_eV_of_the_conduction_band_bottom_percent": {"Te 5p": 65, "O 2p": 12, "Cl 3p": 3, "La 5d": 2, "La 4f": 2, "the rest": 16}, "shares_of_the_highest_filled_state_percent": {"O 2p": 47, "Cl 3p": 36, "Te 5s": 9, "Te 5p": 5, "La 5d": 2, "La 4f": 1, "the rest": 2}, "shares_of_the_lowest_empty_state_percent": {"Te 5p": 66, "O 2p": 11, "Cl 3p": 3, "La 5d": 2, "La 4f": 2, "the rest": 17}}, "structure": {"cell": {"a": 4.116, "b": 8.086, "c": 13.504, "alpha": 84.1, "beta": 89.15, "gamma": 75.78}, "sites": [["La", "1a", 0, 0, 0], ["La", "2i", 0.2263, 0.5464, 0.8133], ["Te", "2i", 0.1736, 0.6713, 0.5095], ["Te", "2i", 0.4232, 0.0672, 0.2222], ["Cl", "1f", 0.5, 0, 0.5], ["Cl", "2i", 0.1673, 0.6844, 0.2733], ["Cl", "2i", 0.1817, 0.6394, 0.0336], ["O", "2i", 0.0544, 0.8858, 0.8153], ["O", "2i", 0.1684, 0.6591, 0.6449], ["O", "2i", 0.2903, 0.4179, 0.4971], ["O", "2i", 0.3492, 0.3069, 0.1854], ["O", "2i", 0.4889, 0.0249, 0.9003]], "relaxed_in": "r²SCAN", "starting_structure": "a guess, made by putting other elements into another crystal's structure, and relaxing or resizing it with learned potentials"}, "ground_state": {"method": "r²SCAN", "program": "our DFT code", "energy_above_hull_meV_per_atom": 0, "magnetic_order": "none"}, "run_times": {"this_property": ["Our DFT code, r²SCAN single point with density of states (22 atoms, 84 k-points, 490-point k-mesh for the density of states): 3.8 min on 16 vCPUs (Intel Xeon)."]}}